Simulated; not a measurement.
{"property": "local vibrational modes of a defect", "host": "zinc-blende GaAs", "formula": "GaAs", "defect": "As on a site of Ga paired with C on a site of As", "symbol": "As_Ga–C_As", "charge": "-1", "space_group_of_the_host": "F-43m", "series": ["Local modes of C on a site of As paired with another defect, in zinc-blende GaAs", "Local modes of As_Ga–C_As in zinc-blende GaAs, by charge", "Local modes of As_Ga–C_As(-1) across hosts"], "method": "Every value is calculated by DFT, and not measured, in the plane-wave PAW program VASP 6.6.1, and is in the meta-GGA r²SCAN unless it's under another method's name. The cell has 64 sites, on the lattice of r²SCAN in our DFT code, with a shifted 2×2×2 k-mesh, a cutoff of 500 eV and the PAW files As_GW, C_GW_new and Ga_d_GW. Its charge has a uniform background, and its forces no correction for that. Each run began with a rough one in PBEsol, from neutral atoms, whose mismatch in charge can set off a BRMIX warning there. The form and spin that it starts from were the lowest at this charge in HSE06, in a search of many sites, shapes and spins in our DFT code, on an earlier build, in which this charge is stable for some Fermi levels. That leaves out states whose carrier spreads into the host's bands. Such a search misses a lower form in about 4% of cases. r²SCAN relaxed that start, and moved the light atom (C#1) by ±0.02 Å along three axes. The other force constants began as the perfect supercell's in r²SCAN, with guessed springs for new bonds. Those that a local mode needs were then calculated, by further moves along it, until at least 95% of it lay along calculated moves. That analysis is by our own code. To compare methods, r²SCAN, the screened hybrid HSE06 and the GGAs PBEsol and RPBE were each set to relax the defect in a cell of 64 sites with one k-point, and to move it there along the highest of those modes, up to three (only the highest of a degenerate set), allowing for a small change in their shape. All keep that one lattice. Each method's own would change its values. There is no dispersion term, spin–orbit coupling, temperature or zero-point expansion of the lattice.", "lab_check": "For modes of heavier atoms, r²SCAN passed a check against 45 measured lines in semiconductors, with none in an oxide. It found no mode for one. Its harmonic values of the rest were 2.0% off on average and 9% at worst, and its changes between defects in one host were 8% off, with the right sign in 269 of the 270 that were over 3%. HSE06 was about 2% off, and PBEsol and RPBE 3 to 4% too low. Over both H and heavier atoms, 45 isotope shifts were 4.6% off. Most of the measured lines were read in abstracts, reviews and tables, and no mode in a gap of the host's bands was among them.", "known_error": "No larger cell was tried in this host. In silicon, a cell of this size with this k-mesh mostly gave wavenumbers up to 3% lower than one of 216 sites, and another structure for H beside Pt or Ag. Harder PAW files at 950 eV changed 115 defects' modes by 0.5% on average and 7% at most. Moving every atom changed three defects' by at most 0.2%. A mode near a band's edge can count as local in one cell and not in another, and one can be missed if it's weakly localised, above all in a gap, or if it lies mostly on a displaced neighbour. Under 1,000 cm⁻¹ HSE06's values, which come from its forces, are now and then rough. ", "definitions": "A local mode here lies outside the perfect crystal's phonon bands (over 1% above their top, or in a gap and 2.5% clear of them), and has at least 30% of its kinetic energy on the light atoms and their neighbours. The defect's other atoms may have modes of their own, which are given apart, and only where they were calculated and lie over 2% above the bands. The point group is that of the atoms within about 3 Å of the defect, to 0.05 Å. Modes that it makes degenerate are given as one, at their mean, since the cell's shape and its k-points can split them, and can lower the point group too. Wavenumbers are harmonic unless they're called anharmonic, and are for each element's commonest isotope. Whether a mode shows in infrared absorption or Raman scattering isn't calculated. A light atom's force constants and own wavenumbers are with every other atom held, along its three principal axes, and aren't lines of a spectrum. Its quartiles are those of the wavenumbers among which its kinetic energy along that axis is shared once all atoms move. Inside the host's bands these are rough, since they rest mostly on the perfect crystal's force constants, and are no sharp lines. A small v is a vacancy.", "notes": ["A light atom's bond is 1.0% off that of the search, whose cell had 216 sites, so this cell may be too small for it."], "structure_in_r²SCAN": {"shape": "One As lies 0.51 Å from a 4-fold site of Ga, with 1 C at 2.07 Å, 3 As at 2.68 to 2.69 Å and 3 Ga at 3.33 Å. One C lies on a 4-fold site of As, with 3 Ga at 2.06 Å and 1 As at 2.07 Å. Those two atoms are 2.07 Å apart.", "point_group": "C3v", "atoms_Å": {"C#1": "0.000 0.000 0.000", "Ga#2": "1.161 -1.160 1.241", "Ga#3": "1.160 1.242 -1.161", "Ga#4": "-1.241 -1.161 -1.162", "As#5": "-1.192 1.191 1.195"}, "largest_force_left_eV/Å": 0.01}, "electrons_in_r²SCAN": {"net_spin_μB": 0, "least_gap_within_one_spin_at_the_k_point_eV": 0.84, "energies_of_other_net_spins_above_it_unrelaxed_with_64_sites_and_one_k_point_eV": {"2 μB": 0.86}}, "top_of_the_host's_phonon_bands_in_r²SCAN": "285 cm⁻¹, from the force constants of a perfect cell of 216 sites. Those lack the long-range field of the longest longitudinal optical waves, which may lie higher, or in a gap. Without that field a gap among the optical bands can also close, and a mode in it then isn't listed.", "local_modes": [{"r²SCAN_wavenumber_cm⁻¹": 543, "degeneracy": 2, "split_in_this_cell_into_cm⁻¹": [543, 542], "lies": "90% above the host's phonon bands", "shares_of_its_kinetic_energy": {"C#1": 0.93, "Ga#2": 0.02, "Ga#3": 0.02, "Ga#4": 0.02}, "isotopes_in_r²SCAN": [{"change": "¹³C in place of ¹²C at C#1", "wavenumber_cm⁻¹": 523, "shift_cm⁻¹": -19.7}], "by_method_with_64_sites_and_one_k_point_cm⁻¹": {"r²SCAN": 530, "HSE06": 545, "PBEsol": 524, "RPBE": 529}, "methods'_range_as_%_of_their_mean": 4.0}, {"r²SCAN_wavenumber_cm⁻¹": 446, "degeneracy": 1, "lies": "56% above the host's phonon bands", "shares_of_its_kinetic_energy": {"C#1": 0.95}, "moves_for_a_longest_of_1": {"C#1": "0.58 -0.58 -0.58", "As#5": "-0.03 0.03 0.03"}, "changes_of_bonds_with_those_moves": {"C#1–Ga#2": -0.33, "C#1–Ga#3": -0.33, "C#1–Ga#4": -0.33, "C#1–As#5": 1.05}, "direction_of_C#1's_move": "0° from a ⟨111⟩ direction", "isotopes_in_r²SCAN": [{"change": "¹³C in place of ¹²C at C#1", "wavenumber_cm⁻¹": 429, "shift_cm⁻¹": -16.6}], "by_method_with_64_sites_and_one_k_point_cm⁻¹": {"r²SCAN": 449, "HSE06": 472, "PBEsol": 439, "RPBE": 447}, "methods'_range_as_%_of_their_mean": 7.2}], "light_atoms_in_r²SCAN": [{"atom": "C#1", "neighbours_Å": {"Ga#2": 2.058, "Ga#3": 2.058, "Ga#4": 2.058, "As#5": 2.066}, "principal_axes": [{"axis": "-0.27 0.53 -0.80", "force_constant_eV/Å²": 12.1, "own_wavenumber_cm⁻¹": 523, "quartiles_cm⁻¹": [540, 540, 540]}, {"axis": "0.77 0.62 0.15", "force_constant_eV/Å²": 12.1, "own_wavenumber_cm⁻¹": 523, "quartiles_cm⁻¹": [540, 540, 540]}, {"axis": "0.58 -0.58 -0.58", "force_constant_eV/Å²": 8.39, "own_wavenumber_cm⁻¹": 436, "quartiles_cm⁻¹": [450, 450, 450]}]}], "bonds_by_method_with_64_sites_and_one_k_point_Å": {"mean from C#1 to Ga#2, Ga#3 and Ga#4": {"r²SCAN": 2.063, "HSE06": 2.059, "PBEsol": 2.052, "RPBE": 2.056}}, "host_crystal": {"primitive_cell_Å": ["2.8340 -2.8341 0.0000", "-2.8340 0.0000 -2.8340", "2.8340 2.8341 0.0000"], "supercell_matrices": {"64 sites": [[2, 4, 2], [2, 0, 2], [2, 0, -2]]}}, "run_times": ["r²SCAN relaxation, force constants and local modes, in VASP, in the small cell, on a 2×2×2 k-mesh (64 atoms): 3,166 s on 32 vCPUs (Intel Xeon).", "r²SCAN relaxation and displacements, in VASP, in the small cell (64 atoms): 1,177 s on 16 vCPUs (AMD EPYC).", "HSE06 relaxation and displacements, in VASP, in the small cell (64 atoms): 1,282 s on 32 vCPUs (AMD EPYC).", "PBEsol relaxation and displacements, in VASP, in the small cell (64 atoms): 293 s on 16 vCPUs (AMD EPYC).", "RPBE relaxation and displacements, in VASP, in the small cell (64 atoms): 334 s on 16 vCPUs (AMD EPYC).", "r²SCAN single point at another spin, in VASP, in the small cell (64 atoms): 108 s on 32 vCPUs (AMD EPYC)."]}